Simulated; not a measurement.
{"reaction": "[Al(CF3)3]2 → 2 Al(CF3)3", "what": "Splitting the dimer of tris(trifluoromethyl)aluminium, in the gas", "ligands": {"CF3": "trifluoromethyl"}, "about": "Each species is calculated as one uncharged molecule in vacuum, in its lowest form found, whatever its form in a real solid, liquid or vapour. Molecules are chosen to fill series, and some have never been made.", "series": ["Splitting the dimer of M(CF3)3, in the gas", "Splitting the dimer of AlZ3, in the gas"], "method": {"program": "The DFT code, in Gaussian basis sets, with all electrons and scalar relativity (X2C).", "structures": "Shapes, conformers and spins were searched with the learned potential OrbMol-v2. The lowest few of each spin were then relaxed in PBE0-D3(BJ), which also gave the harmonic vibrations. That used x2c-TZVPPall on C and H, and the energies' basis on other atoms."}, "no_result": "No intact minimum of [Al(CF3)3]2 was found: in PBE0-D3(BJ) it rearranged as it relaxed, with 2 C–F bonds broken.", "run_times": ["search over shapes, conformers and spins, with the learned potential OrbMol-v2, 2 runs (13 to 26 atoms): 26 to 325 s each on 4 vCPUs (AMD EPYC).", "PBE0-D3(BJ) relaxations and vibrations, in the DFT code (26 atoms): 267 s on 16 vCPUs (AMD EPYC).", "PBE0-D3(BJ) relaxations and vibrations, in the DFT code (13 atoms): 202 s on 8 vCPUs (AMD EPYC).", "single points in four functionals, with PBE0's charges and bond orders, in the DFT code (13 atoms): 45 s on 8 vCPUs (AMD EPYC)."]}